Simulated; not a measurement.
{"formula": "Zr2TaIr3", "space_group": "Immm", "property": "plasma frequency and Fermi velocity", "method": {"name": "r²SCAN", "program": "The DFT code and BoltzTraP2 26.3.1", "known_error": "In our tests on 28 metals, its plasma frequencies missed the measured ones by 13% in the median and were mostly too high, most of all in the magnets Fe and FeSn, at 1.7 and 2.6 times the measured."}, "notes": ["BoltzTraP2 interpolated the bands from 312 irreducible k-points. The sums over the Fermi surface are at 300 K, without spin–orbit coupling. The plasma frequency is Drude's, unscreened. All electrons are taken to have one mean free path λ, which isn't calculated. Correlations that make electrons heavier are left out."], "values": {"plasma_frequency_eV": 3.85, "rms_fermi_velocity_1e5_m_per_s": 5.66, "resistivity_times_mean_free_path_1e-16_ohm_m2": 19.5, "lowest_plasma_frequency_eV": 2.06, "highest_plasma_frequency_eV": 5.36, "resistivity_times_mean_free_path_along_best_axis_1e-16_ohm_m2": 10.5, "resistivity_times_mean_free_path_along_worst_axis_1e-16_ohm_m2": 57.5}, "structure": {"cell": {"a": 3.324, "b": 4.312, "c": 14.95}, "sites": [["Zr", "4i", 0, 0, 0.3237], ["Ta", "2b", 0, 0.5, 0.5], ["Ir", "2d", 0.5, 0, 0.5], ["Ir", "4i", 0, 0, 0.1381]], "relaxed_in": "r²SCAN", "starting_structure": "a guess, made by putting other elements into another crystal's structure, and relaxing or resizing it with learned potentials"}, "ground_state": {"method": "r²SCAN", "program": "dft", "energy_above_hull_meV_per_atom": 0, "magnetic_order": "none"}, "notes_on_the_results": {"notes": ["The plasma frequency is 5.36 eV along a, 3.39 along b and 2.06 along c, with a root mean square of 3.85. On their own k-mesh, these sums have 0.32 states per eV and atom at the Fermi level.", "The resistivity times λ is 10.5 × 10⁻¹⁶ Ω m² along a, 24.4 along b and 57.5 along c, with a harmonic mean of 19.5."]}, "run_times": {"this_property": ["r²SCAN single point with band energies (6 atoms, 405 k-points, bands at 142 k-points): 13 s on 4 vCPUs (AMD EPYC).", "r²SCAN single point with band energies, 2 runs (6 atoms, 405 k-points): 11 s (bands at 312 k-points) and 14 s (bands at 320 k-points) on 16 vCPUs (AMD EPYC).", "BoltzTraP2, band interpolation and Boltzmann transport, 2 runs (6 atoms, 5 bands): 4 s (142 irreducible k-points) and 5 s (312 irreducible k-points) on 4 vCPUs (Intel Xeon).", "Together these used 8.1 vCPU-minutes."]}}